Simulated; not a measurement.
{"formula": "GdBr2F", "space_group": "P6_3/mmc", "property": "orbital make-up of the electronic states", "method": {"name": "r²SCAN+rVV10, with Löwdin's projections of the states", "program": "our DFT code", "known_error": "In our tests on 61 crystals, our DFT code and VASP agreed within 0.05 eV on a centre and 1 point on a share nine times in ten, but another choice of orbitals often changes a share by 10 to 60% of itself, and typically moves a centre by 0.1 eV, or by 0.3 for an early metal's d and 0.7 for a metal's p."}, "notes": ["Our DFT code projects the states on free atoms' orbitals, made orthogonal by Löwdin's method, and our own script averages over energy, so counts and shares are approximate.", "A shell's centre is the mean energy of the middle 80% of its filled states, over all its element's atoms, and its marks are the means around their 10% and 90% points. Its count includes its share of the bonds, so a formally empty shell has one too.", "What a shell has below the lowest energy that is counted, as in the 2s bands of N, O and F, is left out, so its count can be short.", "r²SCAN puts Gd's filled 4f states about 3 eV too high, and its empty ones too low.", "Energies are from the valence-band top, and states are counted down to −12 eV. A shell may have gaps between its marks, so its centre is a mean and needn't be a level. Weight in a distant band can pull a mark far out, and the centre too.", "The shares of the highest filled and the lowest empty state are means over any states that are degenerate with them. Those within 0.3 eV can differ, since a flatter band nearby can outweigh that state.", "The rest of the states lies in shells that aren't named, such as most elements' outer s, or in no orbital, as between the atoms. Most metals' empty p shells aren't projected on, so their neighbours' counts and shares take in part of that weight.", "The d shell of Gd is wide enough to take in part of the neighbours' states, so its weight in the filled states can be too high.", "These states are calculated without spin–orbit coupling, which would split Br 4p and Gd 4f.", "The remaining notes are on the crystal's structure and ground state.", "The gap of a halide in r²SCAN+rVV10 is typically 25 to 35% too narrow, by our tests.", "r²SCAN+rVV10 can choose the wrong magnetic order, or give one to a crystal that really has none."], "caution": "The crystal's structure or ground state is in some doubt; see the notes after the results.", "structure": {"cell": {"a": 4.011, "c": 13.957}, "sites": [["Gd", "2b", 0, 0, 0.25], ["Br", "4f", "1/3", "2/3", 0.6117], ["F", "2c", "1/3", "2/3", 0.25]], "relaxed_in": "r²SCAN+rVV10", "starting_structure": "a guess, made by putting other elements into another crystal's structure, and relaxing or resizing it with learned potentials"}, "values": {"filled_shells": {"Gd 5d": {"electrons_per_atom": 1.2, "centre_eV": -2.66, "lower_mark_eV": -5.5, "upper_mark_eV": -0.8}, "Gd 4f": {"electrons_per_atom": 7.1, "centre_eV": -3.76, "lower_mark_eV": -4.0, "upper_mark_eV": -3.6}, "Br 4p": {"electrons_per_atom": 5.3, "centre_eV": -1.22, "lower_mark_eV": -2.3, "upper_mark_eV": -0.5}, "F 2p": {"electrons_per_atom": 5.5, "centre_eV": -4.92, "lower_mark_eV": -5.6, "upper_mark_eV": -2.8}}, "shares_within_0.3_eV_of_the_valence_band_top_percent": {"Br 4p": 92, "F 2p": 5, "Gd 5d": 2, "Gd 4f": 1, "the rest": 1}, "shares_within_0.3_eV_of_the_conduction_band_bottom_percent": {"Gd 4f": 98, "Br 4p": 1, "Gd 5d": 1, "the rest": 1}, "shares_of_the_highest_filled_state_percent": {"Br 4p": 95, "F 2p": 4, "the rest": 1}, "shares_of_the_lowest_empty_state_percent": {"Gd 4f": 97, "Gd 5d": 2, "Br 4p": 1, "the rest": 1}, "other_spins_edge_below_the_valence_band_top_eV": 0.03, "other_spins_edge_above_the_conduction_band_bottom_eV": 0.68, "top_and_bottom_have_opposite_spins": true}, "ground_state": {"method": "r²SCAN+rVV10", "program": "our DFT code", "energy_above_hull_meV_per_atom": 0, "magnetic_order": "ferromagnetic", "kind_of_order_is_decided_in_this_method": false}, "notes_on_the_results": {"notes": ["The remaining notes are on the crystal's structure and ground state.", "The magnetic order is undecided, since the lowest states are too close to rank with confidence."]}, "run_times": {"this_property": ["Our DFT code, r²SCAN+rVV10 single point with density of states (8 atoms, 147 k-points, 1,024-point k-mesh for the density of states, spin-polarised): 24 s on 16 vCPUs (Intel Xeon)."]}}